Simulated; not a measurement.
{"material": "Pm-3m TbHg(111) on R-3m B₆O(10-11)", "family": "metals on semiconductors and insulators", "design": {"substrate": "B6O", "film": "TbHg", "fit": 1}, "method": "One abrupt interface between two stoichiometric slabs in vacuum, at 0 K, with the film strained to the substrate. Indices are on the axes of each space group's standard setting. Each crystal was relaxed beforehand in r²SCAN+rVV10 in VASP. The learned potential PET-MAD ranked its faces and endings, and with D3 chose the arrangement, and but for magnetic metals and some other magnets set the film's thinning and inner displacements and each slab's far face, which DFT holds as they are. r²SCAN+rVV10 in our DFT code (PAW, 480 eV, dipole correction) relaxed up to 6 Å on each side of the interface, and the same atoms of each slab alone, for up to three pairs of endings. The values are those of the pair with the highest work of separation less the cost of its two cuts, which is the potential's less what the bare slabs gain in DFT. Band edges are those of the unstrained bulk crystals in HSE06, plus any spin–orbit shift from r²SCAN in VASP, lined up by the atoms' potentials in each slab's middle, and followed to the interface along any field there.", "check_against_measurements": {"summary": "The barriers were compared with published measurements on 249 pairs, whatever face was measured and with a pair's two barriers related by its measured gap, and were 0.45 eV off for electrons and 0.53 for holes (root mean square), with the largest misses on wide gaps. Their differences between two substrates under one metal beat predicting none, though for electrons only narrowly without the gaps of over 5 eV, but those between two metals on one substrate didn't: they were 0.44 eV off against 0.38, though 70% of those measured at 0.2 eV or more had the right sign. The works were compared with those of 62 pairs, mostly from liquid drops on ceramics or glass and then raised by 28% (the median by which the solid metals' calculated surface energies exceed their liquids' measured surface tensions), and were 0.76 J/m² too high on average, most of all on nitrides, SiC and diamond, and their differences were worse than predicting none (1.04 against 0.54 J/m²). The dipole is unchecked. Where two metals' barriers were calculated to differ by 0.65 eV or more, the measured difference was typically a third of that, so a ranking of metals is the calculation's, and may not hold in real contacts. The 25 electron barriers that were calculated at 0.6 eV or less, with 1.5 eV or more for holes, were 0.5 eV too low on average. About a fifth of the library was added after this comparison: most of its magnets, ordered alloys and semimetals, every crystal of over 24 atoms, and those with Pr, Nd or a noble gas. Eleven electron barriers with those metals, seven of them Cr's, were then 0.77 eV off, or 0.43 without Cr on BN, which was 2.2 eV too low. Three more were stopped unfinished.", "properties": {"electron barrier": {"bar": "missed, with an error in a change of substrate of 0.63 eV, against a bar of 0.40 and 1.31 for predicting no change", "least_change_taken_as_resolved": "0.65 eV"}, "hole barrier": {"bar": "missed, with an error in a change of substrate of 0.80 eV, against a bar of 0.40 and 1.71 for predicting no change", "least_change_taken_as_resolved": "0.8 eV"}}, "failed": {"a barrier's change between two metals on one substrate": "an error of 0.44 eV, against a bar of 0.40 and 0.38 for predicting no change", "work of separation": "an error in a change of 1.04 J/m², against a bar of 0.45 and 0.54 for predicting no change"}}, "known_limit": "Against measurements of liquid metals on crystals with a gap, this method's works of separation did worse than predicting no change. They are those of ideal, clean faces, and can be many times the measured ones, above all on diamond, SiC and nitrides. Where our DFT code holds a lanthanide's 4f shell in the core, it uses pslibrary's PAW files with an added f projector. That projector was set by agreement with VASP, so a repeat in VASP isn't wholly independent.", "warnings": ["The 4f electrons of Tb are held in the core, as for a trivalent atom, by pslibrary's PAW files with an added f projector that was set by agreement with VASP.", "Nothing tests how far the two crystals would react in time, or whether this interface could be grown. Other faces, endings or oxygen contents can give very different values."], "caution": "Some of these results are doubtful; see the notes after them.", "substrate": {"formula": "B6O", "space_group": "R-3m", "lattice_lengths_A": [5.373, 5.373, 12.259], "face": "(10-11)", "cells_in_the_ending": 1, "outer_planes_before_relaxing": "B₂O, B₂ at 0.8 Å, B₄ at 1.6 Å, B₂ at 2.5 Å", "on_the_relaxed_bare_face": "each element's outermost atom lies at a depth of 0.0 Å for O and 0.3 Å for B", "hse06_gap_eV": 2.8, "r2scan_rvv10_gap_without_spin_orbit_coupling_eV": 2.11, "spin_orbit_coupling_included": false, "bare_ionisation_energy_eV": 6.79, "bare_electron_affinity_eV": 3.99}, "film": {"formula": "TbHg", "space_group": "Pm-3m", "lattice_lengths_A": [3.695, 3.695, 3.695], "face": "(111)", "cells_in_the_ending": 1, "outer_planes_before_relaxing": "Tb, Hg at 1.1 Å, Tb at 2.1 Å", "on_the_relaxed_bare_face": "each element's outermost atom lies at a depth of 0.0 Å for Tb and 0.7 Å for Hg", "note": "The lattice lengths are the unstrained crystal's, and the bare levels the strained film's.", "bare_work_function_eV": 2.76}, "fit": "1 cell of TbHg(111) on 1 of B₆O(10-11), with [1-10] along [1-10-1], in 23.5 Å² and 68 atoms; the film is strained by +2.8% and −3.4% in the plane and +0.5% along its normal", "values": {"electron_barrier_eV": 0.68, "hole_barrier_eV": 2.12, "work_of_separation_J_per_m2": 3.46, "shortest_distance_across_A": 2.14, "interface_dipole_eV": -1.91}, "standard_errors": {"electron_barrier_eV": 0.07, "hole_barrier_eV": 0.07, "interface_dipole_eV": 0.07}, "definitions": {"electron_barrier_eV": "The substrate's conduction edge less the Fermi level.", "hole_barrier_eV": "The Fermi level less the substrate's valence edge.", "work_of_separation_J_per_m2": "The energy to part the interface into two relaxed slabs, with the film still strained.", "shortest_distance_across_A": "The shortest distance between an atom of the substrate and one of the film.", "interface_dipole_eV": "How far joining raises the film's levels against the substrate's, from where a common vacuum level puts them.", "standard_errors": "Rough allowances for tied endings, a field in a slab, charge in r²SCAN's bands or a semimetal's gap on the k-mesh. They aren't statistical, and leave out the method's own error."}, "search": ["the learned potential PET-MAD, with D3's dispersion, relaxed 32 placings of 2 pairs of endings, and has a work of separation of 3.49 J/m² for this one", "B₆O ends, before relaxing and in one cell of its face, in B₂O, B₂ at 0.8 Å, B₄ at 1.6 Å, B₂ at 2.5 Å", "TbHg ends, before relaxing and in one cell of its face, in Tb, Hg at 1.1 Å, Tb at 2.1 Å", "the potential has no spin, and was given Y in place of Tb"], "other_endings": ["in the same DFT with TbHg ending in Hg, Tb at 1.1 Å, Hg at 2.1 Å, which ranks 0.18 J/m² behind: electron barrier 1.37 eV, hole barrier 1.43 eV, dipole −1.48 eV and work of separation 3.29 J/m², with a bare work function of 3.89 eV for TbHg and Tb–O nearest across (its joined cell's furthest atom, of Tb, moved 0.50 Å; less sure, for states deep in a bare slab's gap)"], "bonding": "shortest distance across 2.14 Å (Tb–O, the film's atom first); contacts within 1.17 times their covalent radii and 0.7 Å of both atoms' shortest: Tb–O 4.3 per nm² at 2.14 Å, Tb–B 21.3 per nm² at 2.46–3.13 Å", "structure": {"cell_A": [[5.13, 0.0, 0.0], [2.317, 4.577, 0.0], [0.0, 0.0, 43.2]], "symbols": "O B B B B B B B B B B B B O O B B B B B B B B B B B B O O B B B B B B B B B B B B O O B B B B B B B B B B B B O Hg Tb Hg Tb Hg Tb Hg Tb Hg Tb Hg Tb", "substrate_atoms": 56, "positions_from_the_learned_potential_A": [[0.65, 0.4, 7.24], [5.06, 3.11, 7.55], [3.69, 2.27, 7.54], [3.6, 3.96, 7.95], [5.16, 1.42, 7.96], [6.12, 2.71, 8.84], [5.18, 4.23, 8.84], [2.65, 2.68, 8.85], [3.59, 1.15, 8.85], [5.11, 1.48, 9.73], [3.62, 3.89, 9.73], [5.12, 3.15, 10.25], [3.6, 2.21, 10.28], [0.68, 0.42, 10.49], [5.76, 3.54, 11.54], [2.86, 1.76, 11.73], [1.32, 0.81, 11.77], [1.34, 2.48, 12.3], [2.82, 0.08, 12.3], [3.79, 1.28, 13.17], [2.86, 2.8, 13.17], [5.48, 1.26, 13.19], [3.6, 4.32, 13.19], [2.8, 0.06, 14.06], [1.32, 2.47, 14.06], [2.82, 1.73, 14.59], [1.28, 0.79, 14.63], [5.82, 3.58, 14.83], [3.44, 2.12, 15.89], [0.54, 0.33, 16.08], [6.45, 3.96, 16.12], [4.15, 1.06, 16.65], [2.82, 3.23, 16.65], [3.79, 4.44, 17.52], [5.67, 1.38, 17.52], [5.48, 4.41, 17.54], [6.41, 2.9, 17.54], [2.8, 3.22, 18.41], [4.13, 1.04, 18.41], [0.5, 0.31, 18.94], [6.41, 3.94, 18.98], [3.51, 2.16, 19.18], [1.14, 0.7, 20.23], [5.67, 3.49, 20.42], [4.13, 2.54, 20.46], [4.16, 4.2, 20.98], [5.63, 1.82, 20.97], [6.61, 3.04, 21.87], [5.69, 4.52, 21.88], [3.16, 2.99, 21.89], [4.09, 1.48, 21.91], [5.65, 1.83, 22.68], [4.16, 4.2, 22.72], [5.6, 3.42, 23.36], [4.08, 2.54, 23.35], [1.28, 0.79, 23.38], [5.04, 3.5, 35.96], [2.49, 1.92, 35.07], [5.12, 0.39, 34.13], [4.93, 3.42, 32.95], [2.43, 1.89, 31.88], [5.05, 0.35, 30.84], [4.89, 3.4, 29.77], [2.37, 1.84, 28.63], [4.97, 0.28, 27.75], [4.82, 3.36, 26.44], [2.39, 1.98, 25.52], [4.78, 0.33, 24.63]], "relaxed_positions_A": [[0.65, 0.4, 7.24], [5.06, 3.11, 7.55], [3.69, 2.27, 7.54], [3.6, 3.96, 7.95], [5.16, 1.42, 7.96], [6.12, 2.71, 8.84], [5.18, 4.23, 8.84], [2.65, 2.68, 8.85], [3.59, 1.15, 8.85], [5.11, 1.48, 9.73], [3.62, 3.89, 9.73], [5.12, 3.15, 10.25], [3.6, 2.21, 10.28], [0.68, 0.42, 10.49], [5.76, 3.54, 11.54], [2.86, 1.76, 11.73], [1.32, 0.81, 11.77], [1.34, 2.48, 12.3], [2.82, 0.08, 12.3], [3.79, 1.28, 13.17], [2.86, 2.8, 13.17], [5.48, 1.26, 13.19], [3.6, 4.32, 13.19], [2.8, 0.06, 14.06], [1.32, 2.47, 14.06], [2.82, 1.73, 14.59], [1.28, 0.79, 14.63], [5.82, 3.58, 14.83], [3.44, 2.12, 15.89], [0.54, 0.33, 16.08], [6.45, 3.96, 16.12], [4.15, 1.06, 16.65], [2.82, 3.23, 16.65], [3.79, 4.44, 17.52], [5.67, 1.38, 17.52], [5.48, 4.41, 17.54], [6.41, 2.9, 17.54], [2.8, 3.22, 18.41], [4.13, 1.04, 18.41], [0.5, 0.31, 18.94], [6.41, 3.94, 18.98], [3.51, 2.16, 19.18], [1.13, 0.69, 20.24], [5.68, 3.49, 20.43], [4.13, 2.54, 20.47], [4.16, 4.2, 20.99], [5.63, 1.81, 20.98], [6.61, 3.03, 21.88], [5.68, 4.52, 21.89], [3.16, 2.98, 21.9], [4.08, 1.48, 21.9], [5.66, 1.82, 22.71], [4.16, 4.21, 22.73], [5.6, 3.43, 23.36], [4.11, 2.55, 23.36], [1.27, 0.78, 23.39], [5.05, 3.43, 35.99], [2.5, 1.86, 35.1], [5.13, 0.32, 34.15], [4.94, 3.36, 32.97], [2.43, 1.83, 31.91], [5.06, 0.28, 30.87], [4.9, 3.34, 29.8], [2.35, 1.77, 28.72], [4.93, 0.2, 27.83], [4.78, 3.29, 26.33], [2.3, 1.84, 25.79], [4.77, 0.29, 24.69]], "largest_force_eV_per_A": 0.034}, "notes_on_the_results": {"warnings": ["The slab of B₆O carries a field, by which its levels are put 0.47 eV lower at the interface than in its middle. The values are less sure for that.", "Alone, the slab of B₆O has states deep in its gap, as a face that isn't fully reconstructed does. Its bare levels, the dipole and the work may therefore be far from a real surface's, and so may the line-up where the crystals hardly bond."]}, "run_times": ["structure search with the learned potential PET-MAD and D3 (68 atoms): 244 s on 16 vCPUs (AMD EPYC).", "r²SCAN+rVV10 potentials and edges of a bulk crystal in our DFT code (14 atoms): 4 s on 16 vCPUs (AMD EPYC).", "HSE06 band edges of a bulk crystal in our DFT code (14 atoms): 8 s on 16 vCPUs (Intel Xeon).", "r²SCAN+rVV10 relaxation of a slab in our DFT code, 5 runs (12 to 68 atoms): 36 to 140 s each on 16 vCPUs (Intel Xeon).", "r²SCAN+rVV10 single point of a slab in our DFT code, 5 runs (12 to 68 atoms): 19 to 150 s each on 16 vCPUs (AMD EPYC, Intel Xeon)."]}